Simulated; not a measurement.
{"formula": "CaScIn2", "space_group": "P4/mmm", "property": "Bader charges", "method": {"name": "r²SCAN, with Bader's analysis of the density", "program": "our DFT code", "known_error": "In our tests on over 100 crystals, our DFT code's and VASP's mean charges of an element differed by 0.01 e in the median, and by about 0.3 e at most, in perchlorates, where our DFT code's match a calculation with all the electrons."}, "notes": ["A Bader charge is not an oxidation state: in a salt it's usually smaller, and in an alloy it also counts how the atoms share the space.", "Our own script averages the atoms' charges, and gives any maximum of the density on a bond between two like atoms of a non-metal or metalloid to those atoms.", "Electrons between the atoms, as in an electride, count as an atom's unless the density has a maximum there."], "values": {"mean_charges_e": {"Ca": 1.26, "Sc": 1.31, "In": -1.29}, "mean_basin_volumes_Å3": {"Sc": 15.1, "Ca": 14.2, "In": 34.8}}, "structure": {"cell": {"a": 4.727, "c": 4.427}, "sites": [["Sc", "1a", 0, 0, 0], ["Ca", "1c", 0.5, 0.5, 0], ["In", "2e", 0, 0.5, 0.5]], "relaxed_in": "r²SCAN", "starting_structure": "a guess, made by putting other elements into a known structure and scaling its cell"}, "ground_state": {"method": "r²SCAN", "program": "our DFT code", "energy_above_hull_meV_per_atom": 83, "magnetic_order": "none"}, "run_times": {"this_property": ["Our DFT code, r²SCAN single point with Bader charges (4 atoms, 2,178 k-points): 16 s on 4 vCPUs (AMD EPYC)."]}}